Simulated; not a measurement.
{"formula": "Ti3AgC", "space_group": "Cmcm", "property": "plasma frequency and Fermi velocity", "method": {"name": "r²SCAN", "program": "The DFT code and BoltzTraP2 26.3.1", "known_error": "In our tests on 28 metals, its plasma frequencies missed the measured ones by 13% in the median and were mostly too high, most of all in the magnets Fe and FeSn, at 1.7 and 2.6 times the measured."}, "notes": ["BoltzTraP2 interpolated the bands from 264 irreducible k-points. The sums over the Fermi surface are at 300 K, without spin–orbit coupling. The plasma frequency is Drude's, unscreened. All electrons are taken to have one mean free path λ, which isn't calculated. Correlations that make electrons heavier are left out."], "structure": {"cell": {"a": 3.091, "b": 11.326, "c": 8.426}, "sites": [["Ti", "4c", 0, 0.0394, 0.25], ["Ti", "8f", 0, 0.3803, 0.048], ["Ag", "4c", 0, 0.7454, 0.25], ["C", "4a", 0, 0, 0]], "relaxed_in": "r²SCAN", "starting_structure": "a guess, made by putting other elements into a known structure and scaling its cell"}, "values": {"plasma_frequency_eV": 2.87, "rms_fermi_velocity_1e5_m_per_s": 2.42, "resistivity_times_mean_free_path_1e-16_ohm_m2": 15.1, "lowest_plasma_frequency_eV": 2.06, "highest_plasma_frequency_eV": 3.44, "resistivity_times_mean_free_path_along_best_axis_1e-16_ohm_m2": 11.0, "resistivity_times_mean_free_path_along_worst_axis_1e-16_ohm_m2": 27.8}, "ground_state": {"method": "r²SCAN", "program": "dft", "energy_above_hull_meV_per_atom": 56, "magnetic_order": "none"}, "notes_on_the_results": {"notes": ["The plasma frequency is 3.44 eV along a, 2.94 along c and 2.06 along b, with a root mean square of 2.87. On their own k-mesh, these sums have 0.79 states per eV and atom at the Fermi level.", "The resistivity times λ is 11.0 × 10⁻¹⁶ Ω m² along a, 13.9 along c and 27.8 along b, with a harmonic mean of 15.1."]}, "run_times": {"this_property": ["r²SCAN single point with band energies, 3 runs (10 atoms, 320 k-points): from 5 s (bands at 106 k-points) to 8 s (bands at 320 k-points) on 16 vCPUs (AMD EPYC), summing to 21 s.", "BoltzTraP2, band interpolation and Boltzmann transport, 2 runs (10 atoms): 3 s (7 bands, 106 irreducible k-points) and 3 s (8 bands, 264 irreducible k-points) on 4 vCPUs (Intel Xeon).", "Together these used 6.0 vCPU-minutes."]}}